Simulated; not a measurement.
{"title": "A radical breaks one of a surface atom's bonds (the etchant: Br; the surface: Si(100)-(2×1), with one H on each dimer atom; the site: 1; the bond: to *Si (a back bond); the atom's end groups: Br; the atom's bonds to the solid: 3; the atom that the radical attacks: the reacting one)", "sort": "a radical breaks one of a surface atom's bonds", "series": [{"series": "A radical breaks one of a surface atom's bonds (the etchant: Br; the surface: Si(100)-(2×1), with one H on each dimer atom; the site: 1; the atom's end groups: Br; the atom's bonds to the solid: 3; the atom that the radical attacks: the reacting one; the kind of bond: one to the solid)", "what_changes": "the bond", "here": "to *Si (a back bond)"}, {"series": "A radical breaks one of a surface atom's bonds (the etchant: Br; the atom's end groups: Br; the atom's bonds to the solid: 3; the atom that the radical attacks: the reacting one; the kind of bond: one to the solid)", "what_changes": "the surface and its site, and where an atom has unlike bonds the one that breaks", "here": "Si(100)-(2×1), with one H on each dimer atom; site 1; (*Si)₂(*SiH)SiBr; bond to *Si (a back bond)"}, {"series": "A radical breaks one of a surface atom's bonds (the etchant: Br; the surface: Si(100)-(2×1), with one H on each dimer atom; the site: 1; the atom's end groups at first: Br; the atom that the radical attacks: the reacting one; the kind of bond: one to the solid; the earlier steps' gas: HBr)", "what_changes": "the number of earlier steps on that atom, and where an atom has unlike bonds the one that breaks", "here": "0, (*Si)₂(*SiH)SiBr, bond to *Si (a back bond)"}, {"series": "A radical breaks one of a surface atom's bonds (the etchant: X; the surface: Si(100)-(2×1), with one H on each dimer atom; the site: 1; the bond: to *Si (a back bond); the atom's end groups: X; the atom's bonds to the solid: 3; the atom that the radical attacks: the reacting one)", "what_changes": "the halogen X", "here": "Br"}], "method": "The structures were to be converged with r²SCAN+rVV10 on a slab, in the DFT code, after any search for them with a learned potential.", "no_result": "The etchant had already reacted where the path began. Nor did the potential find a product that holds together.", "run_times": ["r²SCAN+rVV10 relaxation, with the learned potential PET-MAD choosing the steps, 9 runs (80 to 81 atoms): 30 to 2,019 s each on 16 vCPUs (AMD EPYC, Intel Xeon).", "r²SCAN+rVV10 single point, with a search for lower electronic states, 9 runs (80 to 81 atoms): 67 to 368 s each on 16 vCPUs (AMD EPYC, AMD EPYC 9755, Intel Xeon 6975P-C, Intel Xeon Platinum 8488C).", "search for the step's paths with the learned potential PET-MAD and D3(BJ), 2 runs (81 atoms): 384 to 981 s each on 16 vCPUs (AMD EPYC).", "starts for a second search with the learned potential PET-MAD and D3(BJ), 2 runs (81 atoms): 77 to 115 s each on 8 vCPUs (AMD EPYC, Intel Xeon).", "searches for saddles and their ends with a learned potential, and not DFT, 2 runs (81 atoms): 90 to 170 s each on one shared H100.", "r²SCAN+rVV10 relaxation of a molecule in the DFT code, with the learned potential PET-MAD choosing the steps (1 atoms): 67 s on 8 vCPUs (AMD EPYC).", "r²SCAN+rVV10 single point of a molecule in the DFT code, with a search for lower electronic states (1 atoms): 63 s on 8 vCPUs (AMD EPYC).", "r²SCAN+rVV10 search for saddles and their ends in the DFT code, with the learned potential PET-MAD choosing the steps, 2 runs (81 atoms): 1,432 to 2,588 s each on 16 vCPUs (AMD EPYC).", "search for the lowest product with the learned potential PET-MAD and D3(BJ), 2 runs (81 atoms): 119 to 168 s each on 16 vCPUs (AMD EPYC, Intel Xeon).", "rev-vdW-DF2 single point of a molecule in the DFT code, with a search for lower electronic states (1 atoms): 55 s on 8 vCPUs (AMD EPYC).", "RPBE single point of a molecule in the DFT code, with a search for lower electronic states (1 atoms): 26 s on 8 vCPUs (AMD EPYC).", "HSE06-D3(BJ) single point of a molecule in the DFT code, with a search for lower electronic states (1 atoms): 24 s on 8 vCPUs (AMD EPYC).", "rev-vdW-DF2 single point, with a search for lower electronic states, 2 runs (80 to 81 atoms): 72 to 125 s each on 16 vCPUs (Intel Xeon).", "RPBE single point, with a search for lower electronic states, 2 runs (80 to 81 atoms): 47 to 95 s each on 16 vCPUs (AMD EPYC 9755, Intel Xeon 6975P-C).", "HSE06-D3(BJ) single point, with a search for lower electronic states, 2 runs (80 to 81 atoms): 14 to 18 s each on one H100.", "r²SCAN+rVV10 force constants by finite differences in the DFT code, 2 runs (80 to 81 atoms): 329 to 700 s each on 16 vCPUs (AMD EPYC, Intel Xeon).", "r²SCAN+rVV10 force constants by finite differences in the DFT code (1 atoms): 67 s on 8 vCPUs (AMD EPYC).", "search for open lines to the bond with the learned potential PET-MAD and D3(BJ) (81 atoms): 606 s on 16 vCPUs (AMD EPYC).", "r²SCAN+rVV10 search for a direct attack in the DFT code, with the learned potential PET-MAD choosing the steps, 3 runs (81 atoms): 647 to 1,715 s each on 16 vCPUs (AMD EPYC, Intel Xeon)."]}